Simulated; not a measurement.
{"formula": "BaSiB2Se6", "space_group": "P1", "property": "elastic stiffness", "method": {"name": "r²SCAN, from the stresses under strains of about 1% with the atoms relaxed, at 0 K", "program": "dft", "known_error": "In our tests of r²SCAN on semiconductors and insulators without moments, the bulk modulus was typically 6% from the measured one (167 crystals), and the shear modulus 4%, mostly too high (57)."}, "notes": ["The constants are the independent ones, in Voigt's notation, with x along a and y in the plane of a and b.", "The first three moduli are a polycrystal's, as Hill's means of Reuss's and Voigt's bounds, and they give the sound speeds and the Debye temperature. The hydrostatic bulk modulus is a single crystal's, in the limit of zero pressure. The minimum conductivity is Cahill's estimate of what vibrations alone would carry in the same solid fully disordered, at high temperature, and isn't the crystal's.", "An elastically stable crystal can still have unstable vibrations.", "The remaining notes are on the crystal's structure and ground state.", "The gap in r²SCAN is typically 20 to 30% too narrow, by our tests."], "values": {"bulk_modulus_GPa": 41.2, "shear_modulus_GPa": 25.3, "young_modulus_GPa": 63.0, "poisson_ratio": 0.25, "elastically_stable": true, "elastic_constants_GPa": {"C11": 95.2, "C12": 16.3, "C13": 22.8, "C22": 90.8, "C23": 13.8, "C33": 82.2, "C44": 20.7, "C55": 31.0, "C66": 16.0, "C14": -0.1, "C15": 2.7, "C16": -3.2, "C24": 3.3, "C25": 1.8, "C26": 3.1, "C34": 4.3, "C35": -5.5, "C36": 2.2, "C45": 5.3, "C46": 5.9, "C56": 2.0}, "density_g_per_cm3": 4.8, "hydrostatic_bulk_modulus_GPa": 40.9, "bulk_modulus_bounds_GPa": [40.9, 41.6], "shear_modulus_bounds_GPa": [22.7, 27.9], "universal_anisotropy_index": 1.2, "bulk_over_shear_modulus": 1.63, "young_moduli_along_x_y_z_GPa": [85.3, 85.9, 72.9], "linear_compressibilities_along_x_y_z_per_TPa": [6.81, 8.52, 9.11], "longitudinal_sound_speed_km_per_s": 3.95, "transverse_sound_speed_km_per_s": 2.29, "mean_sound_speed_km_per_s": 2.55, "debye_temperature_K": 267, "minimum_lattice_thermal_conductivity_W_per_m_K": 0.59}, "structure": {"cell": {"a": 6.141, "b": 6.246, "c": 6.328, "alpha": 102.12, "beta": 98.9, "gamma": 100.71}, "sites": [["Ba", "1a", 0, 0, 0], ["Si", "1a", 0.4552, 0.2033, 0.5976], ["B", "1a", 0.1884, 0.609, 0.4348], ["B", "1a", 0.6118, 0.468, 0.195], ["Se", "1a", 0.1268, 0.3177, 0.5481], ["Se", "1a", 0.3087, 0.5653, 0.1497], ["Se", "1a", 0.3971, 0.8675, 0.696], ["Se", "1a", 0.5681, 0.1563, 0.2666], ["Se", "1a", 0.7277, 0.4254, 0.895], ["Se", "1a", 0.8834, 0.7137, 0.3986]], "relaxed_in": "r²SCAN", "starting_structure": "a guess, made by putting other elements into another crystal's structure, and relaxing or resizing it with learned potentials"}, "ground_state": {"method": "r²SCAN", "program": "dft", "energy_above_hull_meV_per_atom": 10, "magnetic_order": "none"}, "run_times": {"this_property": ["r²SCAN relaxation in a fixed cell for the elastic constants, 13 runs (10 atoms, 96 k-points): from 13 s (3 steps) to 27 s (5 steps) on 16 vCPUs (AMD EPYC), summing to 4.3 min."]}}